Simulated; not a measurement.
{"property": "nucleation of a metal on a surface: a small cluster, flat against heaped", "metal": "Ru", "atoms": 3, "substrate": "hydroxylated monoclinic HfO₂(-111), with 2.3 terminal OH and 2.3 bridging OH per nm²", "series": ["Ru clusters on hydroxylated monoclinic HfO₂(-111), with 2.3 terminal OH and 2.3 bridging OH per nm², by the number of atoms", "Clusters of 3 atoms on hydroxylated monoclinic HfO₂(-111), with 2.3 terminal OH and 2.3 bridging OH per nm², by the metal", "Clusters of 3 Ru atoms, by the substrate"], "slab": "The slab was cut from the bulk crystal, with 3 trilayers, of which the lowest is held. Water was split on it, at places that were sought with the learned potential PET-MAD and ranked in r²SCAN+rVV10. Its back has the same ending, which is held too. Its cell has 126 atoms. A terminal OH can lean over to bridge two Hf at almost no change of energy, so an adsorbate can move it. On the like face of ZrO₂ every OH is bridging.", "method": "Plane-wave PAW DFT, with a dipole correction, a 2×2 k-mesh and 0.03 eV of Gaussian smearing, from which the energies are extrapolated to none. r²SCAN+rVV10 (cutoff 570 eV) chose the structures. PBEsol (510 eV) and rev-vdW-DF2 (510 eV) relaxed those again wherever they give a value, with no wider search. All are on r²SCAN+rVV10's lattice. In the DFT code each final energy had a search for lower electronic states with collinear spins, which doesn't try every magnetic order. There is no spin–orbit, zero-point or thermal term, and no vibrations were calculated. The free atom is in each method's lowest state, which needn't be the real atom's.", "search": "The learned potentials PET-MAD-S v1.6.0 and PET-OMat-S v1.0.0 (with D3) and a third one relaxed 370 random, grown and altered starts, and any that split or came within 4.3 Å of its periodic image was dropped. r²SCAN+rVV10 at 450 eV on a 1×1 k-mesh shifted off Γ began to relax 22 of their low structures, and went on with 9, of which 5 had the full settings. A potential also chose some of the relaxations' steps, but every structure here ends on DFT's own forces (at most 0.06 eV/Å, or 0.08 in the other relaxed methods).", "definitions": "A cluster is heaped if an atom sits on top of others, or stands over 1.2 Å above one and clearly further from the slab, so an upright one counts. Any other is called flat, and can be tilted, puckered or even three-dimensional. Either may be a saddle. One under which a bond of the slab has parted counts apart, as reacted. Reactions, alloying and defects weren't searched for. But for their difference, the energies are of the lower of flat and heaped, and a positive binding is a gain.", "known_errors": "This method missed our own marks against measurements. In r²SCAN+rVV10, dimers' binding on metals had a median error of 47% (0.09 eV; always guessing the measured median gives 34%), too strong in 6 of 14, with the right sign in 10 of 11 changes over 0.1 eV. Lone atoms' binding, nearly all on metals, had a median error of 26% (0.53 eV; always guessing the measured median gives 15%), too strong in 21 of 26, with the right sign in 48 of 62 changes over 0.1 eV. Whether the flat cluster of six is the lower gave the observed wetting in 50 of 59 pairs, and wrongly said 'wets' in 9 and 'does not wet' in 0, while guessing that metals alone are wetted gets 50. No nitride, silica or passivated face was among these. A search of twice the effort from another seed, on 25 random pairs of this sort, ended over 0.1 eV lower for 8 of 129 structures and as much higher for 1 (by at most 1.2 eV, or 11% of that one's binding against free atoms). It found 6 forms that the first hadn't, and missed 3. With a denser mesh (and a metal one layer thicker) or a wider sheet, the binding per atom of 12 clusters of four against free atoms moved by at most 0.09 eV (2%). Heaped less flat moved by at most 0.11 eV (10% of its mean size), but for one case whose new search missed the lowest heap, by 2.0 eV.", "doubts": ["Some of these results are doubtful; see the notes after them."], "energies_eV": {"heaped less flat, for the whole cluster (positive if flat is lower)": {"r²SCAN+rVV10": 0.35, "PBEsol": 0.15, "rev-vdW-DF2": 0.1}, "binding per atom, against lone adatoms": {"r²SCAN+rVV10": 0.79, "PBEsol": 0.98, "rev-vdW-DF2": 0.93}, "binding of the last atom, against a lone adatom": {"r²SCAN+rVV10": 1.75, "PBEsol": 1.57, "rev-vdW-DF2": 1.5}, "energy per atom over the bulk metal": {"r²SCAN+rVV10": 3.16, "PBEsol": 3.59, "rev-vdW-DF2": 3.39}, "binding per atom, against free atoms": {"r²SCAN+rVV10": 3.51, "PBEsol": 4.17, "rev-vdW-DF2": 3.77}}, "agreement_on_the_sign": {"heaped less flat, for the whole cluster (positive if flat is lower)": "all 3 methods agree", "binding per atom, against lone adatoms": "all 3 methods agree"}, "reacted_over_the_lowest_intact_in_r²SCAN+rVV10_eV": -0.22, "structures_in_r²SCAN+rVV10": {"surface_cell_ang": [[11.87, 0.0], [-4.94, 11.03]], "flat": {"shape": "planar", "raised_atoms": 0, "distances_between_neighbours_ang": [2.36, 2.38, 2.39], "each_atom's_nearest_in_the_slab_ang": ["O 2.16, O 2.20", "O 2.35, H 2.36, Hf 2.69", "O 2.38"], "heights_over_the_clean_slab's_highest_atom_but_H_ang": [0.51, 1.04, 1.12], "largest_move_of_a_slab_atom_but_H_ang": 0.21, "bader_charge_e": 0.34, "atoms'_Hirshfeld_moments_muB": [1.4, 2.0, 2.6], "moment_of_the_cell_muB": 6.0, "highest_filled_and_lowest_empty_level_on_the_mesh_from_the_vacuum_eV": [-4.49, -3.17], "binding_within_the_cluster_lifted_off_and_frozen_eV": 6.57, "binding_of_that_frozen_cluster_to_the_slab_eV": 3.95, "distance_to_its_periodic_image_ang": 9.9, "atoms_from_its_middle_ang": ["Ru -0.63 -1.17 -0.38", "Ru 1.36 0.03 0.15", "Ru -0.73 1.14 0.23"], "nearest_slab_atoms_ang": ["O -2.45 -2.28 -0.76", "O -0.20 -2.34 -2.18", "O 2.63 -1.07 -1.49", "H 3.22 -0.31 -1.26", "O -0.38 1.77 -2.04", "Hf 0.73 -0.23 -2.45", "H -3.20 -1.94 -0.28", "O 3.68 1.24 -0.86", "Hf -2.24 -1.78 -2.83", "H -2.66 3.39 -1.13", "O -3.18 2.62 -1.49", "O 1.98 1.35 -2.87", "H 4.49 1.24 -0.34"]}, "heaped": {"shape": "planar", "raised_atoms": 1, "distances_between_neighbours_ang": [2.22, 2.42, 2.44], "each_atom's_nearest_in_the_slab_ang": ["O 2.14", "H 3.57", "O 2.15, O 2.16"], "heights_over_the_clean_slab's_highest_atom_but_H_ang": [0.91, 2.66, 0.52], "largest_move_of_a_slab_atom_but_H_ang": 0.22, "bader_charge_e": 0.18, "atoms'_Hirshfeld_moments_muB": [2.0, 2.4, 1.4], "moment_of_the_cell_muB": 6.0, "highest_filled_and_lowest_empty_level_on_the_mesh_from_the_vacuum_eV": [-4.37, -3.09], "binding_within_the_cluster_lifted_off_and_frozen_eV": 6.47, "binding_of_that_frozen_cluster_to_the_slab_eV": 3.7, "distance_to_its_periodic_image_ang": 10.1, "atoms_from_its_middle_ang": ["Ru 0.28 1.20 -0.46", "Ru -0.28 -0.03 1.30", "Ru 0.00 -1.17 -0.84"], "nearest_slab_atoms_ang": ["O 0.29 1.90 -2.48", "O -1.72 -2.39 -1.27", "O 0.47 -2.16 -2.70", "H -2.43 -2.05 -0.71", "Hf 1.39 -0.12 -2.93", "Hf -1.59 -1.65 -3.31", "O 3.16 -0.94 -2.02"]}, "reacted": {"shape": "planar", "distances_between_neighbours_ang": [2.25, 2.38, 2.61], "each_atom's_nearest_in_the_slab_ang": ["O 2.04", "O 2.12", "O 2.02, O 2.06, O 2.20"], "heights_over_the_clean_slab's_highest_atom_but_H_ang": [0.76, 0.28, -0.43], "slab_bonds_parted": {"Hf–O": 1}, "largest_move_of_a_slab_atom_but_H_ang": 1.22, "bader_charge_e": 0.23, "atoms'_Hirshfeld_moments_muB": [1.0, 1.2, -0.2], "moment_of_the_cell_muB": 2.0, "highest_filled_and_lowest_empty_level_on_the_mesh_from_the_vacuum_eV": [-4.46, -3.51], "distance_to_its_periodic_image_ang": 9.4, "atoms_from_its_middle_ang": ["Ru -0.30 -1.11 0.56", "Ru 1.38 0.31 0.08", "Ru -1.08 0.80 -0.63"], "nearest_slab_atoms_ang": ["O -0.73 -0.17 -2.37", "O 0.29 -2.96 -0.05", "O -1.38 2.77 -0.10", "O 2.47 1.53 -1.27", "O -3.04 1.24 -1.53", "H 1.18 -3.10 0.30", "H -0.58 3.34 0.07", "Hf 0.74 1.37 -2.51", "Hf -2.73 -0.87 -2.10", "Hf 0.47 -1.98 -2.04", "Hf 3.42 -0.52 -1.79", "Hf -2.21 3.26 -1.95", "O -1.05 2.32 -3.31", "O -1.53 -2.61 -2.03", "O 1.75 -0.41 -3.08", "H -0.65 -4.35 -0.37"]}}, "lone_adatom": {"binding_against_the_free_atom_eV": {"r²SCAN+rVV10": 2.72, "PBEsol": 3.2, "rev-vdW-DF2": 2.85}, "in_r²SCAN+rVV10": {"each_atom's_nearest_in_the_slab_ang": ["O 2.05, O 2.07"], "heights_over_the_clean_slab's_highest_atom_but_H_ang": [0.12], "largest_move_of_a_slab_atom_but_H_ang": 0.99, "bader_charge_e": 0.21, "atoms'_Hirshfeld_moments_muB": [1.9], "moment_of_the_cell_muB": 2.0, "highest_filled_and_lowest_empty_level_on_the_mesh_from_the_vacuum_eV": [-4.66, -2.92]}}, "free_atom's_unpaired_electrons": {"r²SCAN+rVV10": 4.0, "PBEsol": 4.0, "rev-vdW-DF2": 4.0, "HSE06+D3(BJ)": 4.0}, "bulk_metal_cohesive_energy_eV": {"r²SCAN+rVV10": 6.67, "PBEsol": 7.77, "rev-vdW-DF2": 7.16}, "clean_slab_in_r²SCAN+rVV10": {"band_edges_from_the_vacuum_on_a_2x2_mesh_through_Gamma_eV": [-7.01, -2.15]}, "other_runs": "Those of the lone adatom, the clean slab and the other references are in this pair's record of two atoms, and each smaller cluster's in its own.", "notes_on_the_results": {"doubts": ["The lone adatom is only metastable. A separate search found one that stretches or opens a bond of the surface, and is more strongly bound by 0.51 eV in PBEsol (14% of its binding), 0.48 eV in rev-vdW-DF2 (14% of its binding) and 0.47 eV in r²SCAN+rVV10 (15% of its binding).", "With 2 and 3 Ru a reacted structure lies lower in r²SCAN+rVV10, so the intact ones that the energies use are only metastable."]}, "run_times": ["relaxations with a learned potential, and not DFT, 4 runs (129 atoms): 1 to 20 s each on one shared H100.", "search for a cluster's structures on the learned potential PET-MAD-S v1.6.0 (129 atoms): 1,142 s on 8 vCPUs (AMD EPYC).", "search for a cluster's structures on the learned potential PET-OMat-S v1.0.0 (129 atoms): 1,146 s on 8 vCPUs (AMD EPYC).", "r²SCAN+rVV10 points of a first look at a cluster, in the DFT code, 7 runs (129 atoms): 453 to 1,291 s each on 8 vCPUs (AMD EPYC, Intel Xeon).", "r²SCAN+rVV10 points of a first look at a cluster, in the DFT code, 5 runs (129 atoms): 423 to 733 s each on 16 vCPUs (AMD EPYC, Intel Xeon).", "r²SCAN+rVV10 points of a first look at a cluster (first steps chosen on PET-MAD-S v1.6.0, corrected to them), in the DFT code (129 atoms): 589 s on 8 vCPUs (AMD EPYC).", "r²SCAN+rVV10 points of a first look at a cluster (first steps chosen on PET-OMat-S v1.0.0, corrected to them), in the DFT code, 3 runs (129 atoms): 650 to 1,295 s each on 8 vCPUs (AMD EPYC, Intel Xeon).", "r²SCAN+rVV10 points of a first look at a cluster (first steps chosen on PET-MAD-S v1.6.0, corrected to them), in the DFT code, 3 runs (129 atoms): 438 to 675 s each on 16 vCPUs (AMD EPYC, Intel Xeon).", "r²SCAN+rVV10 points of a first look at a cluster (first steps chosen on PET-OMat-S v1.0.0, corrected to them), in the DFT code, 3 runs (129 atoms): 416 to 724 s each on 16 vCPUs (AMD EPYC, Intel Xeon).", "r²SCAN+rVV10 points that relax a cluster, in the DFT code, 6 runs (129 atoms): 189 to 850 s each on 8 vCPUs (AMD EPYC, Intel Xeon).", "r²SCAN+rVV10 points that relax a cluster (first steps chosen on PET-OMat-S v1.0.0, corrected to them), in the DFT code, 2 runs (129 atoms): 768 to 2,309 s each on 8 vCPUs (AMD EPYC).", "r²SCAN+rVV10 points that relax a cluster (first steps chosen on PET-MAD-S v1.6.0, corrected to them), in the DFT code (129 atoms): 277 s on 8 vCPUs (AMD EPYC).", "r²SCAN+rVV10 points that relax a cluster, with the search for lower states, in the DFT code, 3 runs (129 atoms): 1,625 to 2,334 s each on 16 vCPUs (AMD EPYC).", "r²SCAN+rVV10 points that relax a cluster, with the search for lower states (first steps chosen on PET-OMat-S v1.0.0, corrected to them), in the DFT code (129 atoms): 4,386 s on 16 vCPUs (Intel Xeon).", "r²SCAN+rVV10 points that relax a cluster, with the search for lower states (first steps chosen on PET-MAD-S v1.6.0, corrected to them), in the DFT code (129 atoms): 1,478 s on 16 vCPUs (AMD EPYC).", "PBEsol points that relax a cluster, with the search for lower states, in the DFT code, 2 runs (129 atoms): 1,300 to 2,198 s each on 16 vCPUs (Intel Xeon).", "rev-vdW-DF2 points that relax a cluster, with the search for lower states, in the DFT code, 2 runs (129 atoms): 1,251 to 1,515 s each on 16 vCPUs (AMD EPYC, Intel Xeon).", "r²SCAN+rVV10 single points of a cluster lifted off its slab, with the search for lower states, in the DFT code, 2 runs (3 atoms): 253 to 410 s each on 8 vCPUs (Intel Xeon)."]}